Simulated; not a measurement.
{"formula": "AcSeS", "space_group": "P2_1/c", "property": "orbital make-up of the electronic states", "method": {"name": "r²SCAN+rVV10, with Löwdin's projections of the states", "program": "our DFT code", "known_error": "In our tests on 61 crystals, our DFT code and VASP agreed within 0.05 eV on a centre and 1 point on a share nine times in ten, but another choice of orbitals often changes a share by 10 to 60% of itself, and typically moves a centre by 0.1 eV, or by 0.3 for an early metal's d and 0.7 for a metal's p."}, "notes": ["Our DFT code projects the states on free atoms' orbitals, made orthogonal by Löwdin's method, and our own script averages over energy, so counts and shares are approximate.", "A shell's centre is the mean energy of the middle 80% of its filled states, over all its element's atoms, and its marks are the means around their 10% and 90% points. Its count includes its share of the bonds, so a formally empty shell has one too.", "Energies are from the valence-band top, and states are counted down to −12 eV, or −17 for Ac 6d, Se 4p and S 3p. A shell may have gaps between its marks, so its centre is a mean and needn't be a level. Weight in a distant band can pull a mark far out, and the centre too.", "The shares of the highest filled and the lowest empty state are means over any states that are degenerate with them. Those within 0.3 eV can differ, since a flatter band nearby can outweigh that state.", "The rest of the states lies in shells that aren't named, such as most elements' outer s, or in no orbital, as between the atoms. Most metals' empty p shells aren't projected on, so their neighbours' counts and shares take in part of that weight.", "The d shell of Ac is wide enough to take in part of the neighbours' states, so its weight in the filled states can be too high.", "The f shell of Ac is empty in the free atom, so its count is mixed in from other states, and its weight in the filled states depends much on the projection.", "r²SCAN puts the empty f levels of Ac too low, so their share of the lowest empty states can be too high.", "These states are calculated without spin–orbit coupling, which would split Se 4p."], "caution": "The crystal's structure or ground state is in some doubt; see the notes after the results.", "values": {"filled_shells": {"Ac 6d": {"electrons_per_atom": 1.8, "centre_eV": null, "lower_mark_eV": null, "upper_mark_eV": -2.2}, "Ac 5f": {"electrons_per_atom": 0.4, "centre_eV": -2.76, "lower_mark_eV": -6.4, "upper_mark_eV": -1.5}, "Se 4p": {"electrons_per_atom": 4.2, "centre_eV": -3.17, "lower_mark_eV": null, "upper_mark_eV": -1.2}, "S 3p": {"electrons_per_atom": 4.6, "centre_eV": -2.83, "lower_mark_eV": -4.1, "upper_mark_eV": -1.9}}, "shares_within_0.3_eV_of_the_valence_band_top_percent": {"Se 4p": 85, "Ac 6d": 4, "Ac 5f": 4, "S 3p": 2, "the rest": 5}, "shares_within_0.3_eV_of_the_conduction_band_bottom_percent": {"Ac 6d": 87, "Ac 5f": 6, "S 3p": 1, "Se 4p": 1, "the rest": 5}, "shares_of_the_highest_filled_state_percent": {"Se 4p": 86, "Ac 5f": 4, "Ac 6d": 4, "S 3p": 2, "the rest": 4}, "shares_of_the_lowest_empty_state_percent": {"Ac 6d": 90, "Ac 5f": 4, "the rest": 5}}, "structure": {"cell": {"a": 8.655, "b": 4.292, "c": 8.569, "beta": 89.97}, "sites": [["Ac", "4e", 0.215, 0.218, 0.3719], ["Se", "4e", 0.4983, 0.6738, 0.3845], ["S", "4e", 0.1341, 0.7409, 0.1254]], "relaxed_in": "r²SCAN+rVV10", "starting_structure": "a guess, made by putting other elements into another crystal's structure, and relaxing or resizing it with learned potentials"}, "ground_state": {"method": "r²SCAN+rVV10", "program": "our DFT code", "energy_above_hull_meV_per_atom": 0, "magnetic_order": "none"}, "notes_on_the_results": {"notes": ["Part of Ac 6d lies far down, among the s bands, which pull its lower mark down to −13.3 eV, and can pull its centre too, which comes out at −4.80 eV, so neither is given as a value.", "Part of Se 4p lies far down, among the s bands, which pull its lower mark down to −6.1 eV, so that isn't given as a value.", "The remaining notes are on the crystal's structure and ground state.", "In r²SCAN+rVV10, a gap as narrow as this crystal's is often half the real one, or less."]}, "run_times": {"this_property": ["Our DFT code, r²SCAN+rVV10 single point with density of states (12 atoms, 112 k-points, 637-point k-mesh for the density of states): 30 s on 16 vCPUs (AMD EPYC)."]}}